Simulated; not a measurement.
{"material": "Pbca PdS₂(001) on Fm-3m MnSe(100)", "family": "junctions of semiconductors and insulators", "design": {"substrate": "MnSe", "film": "PdS2", "fit": 1}, "method": "One abrupt interface between two stoichiometric slabs in vacuum, at 0 K, with the film strained to the substrate. Indices are on the axes of each space group's standard setting. Each crystal was relaxed beforehand in r²SCAN+rVV10 in VASP. The learned potential PET-MAD ranked its faces and endings, and with D3 chose the arrangement, and but for magnetic metals and some other magnets set the film's thinning and inner displacements and each slab's far face, which DFT holds as they are. r²SCAN+rVV10 in our DFT code (PAW, 480 eV, dipole correction) relaxed up to 6 Å on each side of the interface, and the same atoms of each slab alone, for up to three pairs of endings. The values are those of the pair with the highest work of separation less the cost of its two cuts, which is the potential's less what the bare slabs gain in DFT. Band edges are those of the unstrained bulk crystals in HSE06, plus any spin–orbit shift from r²SCAN in VASP, lined up by the atoms' potentials in each slab's middle, and followed to the interface along any field there.", "check_against_measurements": {"summary": "The valence offsets were compared with published measurements on 103 pairs, whatever face was measured, and the conduction offsets on 40, many of them derived from measured gaps. They were 0.91 and 0.93 eV off (root mean square). Half of the valence offsets were within 0.38 eV, but 19 missed by over 1 eV, and the worst by 3.9 eV. Sorted afterwards, those with a face that is said to be made neutral by a partly filled plane, or with a warning of a field, did no better than predicting no change, and those with a gap of over 6 eV were about 1.2 eV off. The work and the dipole are unchecked. About a fifth of the library was added after this comparison: most of its magnets, ordered alloys and semimetals, every crystal of over 24 atoms, and those with Pr, Nd or a noble gas.", "properties": {"valence offset": {"bar": "missed, with a mean error in a change of 0.92 eV, against a bar of 0.35 and 1.76 for predicting no change", "least_change_taken_as_resolved": "0.95 eV"}, "conduction offset": {"bar": "missed, with a mean error in a change of 0.70 eV, against a bar of 0.35 and 1.42 for predicting no change", "least_change_taken_as_resolved": "0.95 eV"}}}, "known_limit": "Our DFT code often warns that a k-mesh, which is shifted off Γ, lacks the crystal's symmetry. For 107 bulk crystals with that warning, the HSE06 gaps were within 0.1 eV of VASP's. Its effect on the slabs is untested.", "warnings": ["HSE06 can miss a magnet's gap by over 1 eV. It makes those of iron(III)'s and chromium(III)'s oxides too wide, and those of manganese(II)'s compounds too narrow.", "Nothing tests how far the two crystals would react in time, or whether this interface could be grown. Other faces, endings or oxygen contents can give very different values."], "caution": "Some of these results are doubtful; see the notes after them.", "substrate": {"formula": "MnSe", "space_group": "Fm-3m", "lattice_lengths_A": [5.398, 5.398, 5.398], "face": "(100)", "cells_in_the_ending": 1, "outer_planes_before_relaxing": "Mn₂Se₂, Mn₂Se₂ at 2.7 Å", "on_the_relaxed_bare_face": "each element's outermost atom lies at a depth of 0.0 Å for Se and 0.3 Å for Mn", "space_group_note": "The group is that without the spins. The cell was relaxed in a magnetic order of lower symmetry.", "hse06_gap_eV": 2.2, "r2scan_rvv10_gap_without_spin_orbit_coupling_eV": 1.45, "spin_orbit_coupling_included": true, "bare_ionisation_energy_eV": 4.96, "bare_electron_affinity_eV": 2.76}, "film": {"formula": "PdS2", "space_group": "Pbca", "lattice_lengths_A": [5.48, 5.559, 7.543], "face": "(001)", "cells_in_the_ending": 1, "outer_planes_before_relaxing": "S₂, Pd₂ at 0.6 Å, S₂ at 1.2 Å", "on_the_relaxed_bare_face": "each element's outermost atom lies at a depth of 0.0 Å for S and 0.7 Å for Pd", "note": "The lattice lengths are the unstrained crystal's, and the bare levels the strained film's.", "hse06_gap_eV": 0.91, "r2scan_rvv10_gap_without_spin_orbit_coupling_eV": 0.12, "spin_orbit_coupling_included": true, "bare_ionisation_energy_eV": 5.26, "bare_electron_affinity_eV": 4.35}, "fit": "2 cells of PdS₂(001) on 2 of MnSe(100), with [1-10] along [01-1], in 58.3 Å² and 144 atoms; the film is strained by −1.5% and −2.9% in the plane and +4.4% along its normal", "values": {"valence_offset_eV": -0.5, "conduction_offset_eV": -1.79, "work_of_separation_J_per_m2": 0.62, "shortest_distance_across_A": 2.82, "interface_dipole_eV": -0.2, "alignment": "staggered (type II), with the lower conduction edge in PdS₂ and the higher valence edge in MnSe"}, "standard_errors": {"valence_offset_eV": 0.2, "conduction_offset_eV": 0.2, "interface_dipole_eV": 0.2}, "definitions": {"valence_offset_eV": "The film's valence edge less the substrate's.", "conduction_offset_eV": "The film's conduction edge less the substrate's.", "work_of_separation_J_per_m2": "The energy to part the interface into two relaxed slabs, with the film still strained.", "shortest_distance_across_A": "The shortest distance between an atom of the substrate and one of the film.", "interface_dipole_eV": "How far joining raises the film's levels against the substrate's, from where a common vacuum level puts them.", "standard_errors": "Rough allowances for tied endings, a field in a slab, charge in r²SCAN's bands or a semimetal's gap on the k-mesh. They aren't statistical, and leave out the method's own error."}, "search": ["the learned potential PET-MAD, with D3's dispersion, relaxed 32 placings, and has a work of separation of 0.62 J/m² for this one", "MnSe ends, before relaxing and in one cell of its face, in Mn₂Se₂, Mn₂Se₂ at 2.7 Å", "PdS₂ ends, before relaxing and in one cell of its face, in S₂, Pd₂ at 0.6 Å, S₂ at 1.2 Å", "the potential has no spin, and was given Mg in place of Mn"], "other_endings": [], "bonding": "shortest distance across 2.82 Å (S–Mn, the film's atom first); contacts within 1.17 times their covalent radii and 0.7 Å of both atoms' shortest: S–Mn 6.9 per nm² at 2.82–2.83 Å", "magnetism": ["bulk MnSe is antiferromagnetic, with 4.4 µB on Mn, which came lowest from 3 collinear starts in VASP's r²SCAN before it was relaxed, by 59 meV for each magnetic atom; longer and non-collinear orders weren't tried, and the real crystal's may differ", "in our DFT code's spheres, which differ from VASP's, its magnetic atoms nearest the interface have 4.3 µB on Mn, against 4.3 µB on Mn at the bare face; inside the slab they have 4.4 µB on Mn", "MnSe's cells are counted as magnetic ones, and its slab's moments needn't cancel", "MnSe's spin–orbit shifts are for one arbitrary direction of its spins", "with spins started as in the bulk, the joined cell has 0.0 µB, and its parts 0.0"], "moments_of_the_structures_atoms_bohr_magnetons": [4.36, 0.02, -4.36, -0.02, 4.38, -0.01, -4.38, 0.01, 4.36, 0.0, -4.36, -0.0, 4.35, -0.0, -4.35, 0.0, 4.35, -0.0, -4.35, 0.0, 4.35, 0.0, -4.35, -0.0, 4.36, -0.0, -4.36, 0.0, 4.36, 0.0, -4.36, -0.0, 4.34, -0.01, -4.34, 0.01, 4.36, 0.02, -4.36, -0.02, 4.38, -0.01, -4.38, 0.01, 4.36, 0.0, -4.36, -0.0, 4.35, -0.0, -4.35, 0.0, 4.35, -0.0, -4.35, 0.0, 4.35, 0.0, -4.35, -0.0, 4.36, -0.0, -4.36, 0.0, 4.36, 0.0, -4.36, -0.0, 4.34, -0.01, -4.34, 0.01, 0.0, 0.0, -0.0, -0.0, 0.0, 0.0, 0.0, 0.0, -0.0, -0.0, -0.0, -0.0, -0.0, -0.0, 0.0, 0.0, -0.0, -0.0, 0.0, -0.0, -0.0, 0.0, 0.0, 0.0, 0.0, 0.0, -0.0, -0.0, 0.0, 0.0, -0.0, 0.0, 0.0, 0.0, -0.0, -0.0, 0.0, 0.0, -0.0, -0.0, 0.0, 0.0, -0.0, 0.0, -0.0, -0.0, -0.0, -0.0, 0.0, 0.0, -0.0, -0.0, -0.0, 0.0, -0.0, 0.0, 0.0, -0.0, -0.0, -0.0, -0.0, -0.0, 0.0, 0.0, -0.0, -0.0, 0.0, -0.0, -0.0, -0.0, 0.0, 0.0], "structure": {"cell_A": [[0.0, 7.63, 0.0], [-7.639, 0.0, 0.0], [0.0, 0.0, 60.48]], "symbols": "Mn Se Mn Se Mn Se Mn Se Mn Se Mn Se Mn Se Mn Se Mn Se Mn Se Mn Se Mn Se Mn Se Mn Se Mn Se Mn Se Mn Se Mn Se Mn Se Mn Se Mn Se Mn Se Mn Se Mn Se Mn Se Mn Se Mn Se Mn Se Mn Se Mn Se Mn Se Mn Se Mn Se Mn Se Mn Se Mn Se S S Pd Pd S S S S Pd Pd S S S S Pd Pd S S S S Pd Pd S S S S Pd Pd S S S S Pd Pd S S S S Pd Pd S S S S Pd Pd S S S S Pd Pd S S S S Pd Pd S S S S Pd Pd S S S S Pd Pd S S", "substrate_atoms": 72, "positions_from_the_learned_potential_A": [[-3.82, 7.61, 7.71], [-1.91, 1.88, 7.49], [-3.82, 3.79, 7.71], [-1.91, 5.69, 7.49], [-1.91, 1.88, 10.24], [-3.82, 3.79, 10.35], [-1.91, 5.7, 10.24], [-3.82, 7.6, 10.35], [-3.82, 3.79, 13.05], [-1.91, 5.7, 13.05], [-3.82, 7.6, 13.05], [-1.91, 1.88, 13.05], [-1.91, 5.7, 15.75], [-3.82, 7.61, 15.75], [-1.91, 1.88, 15.75], [-3.82, 3.79, 15.75], [-3.82, 7.61, 18.45], [-1.91, 1.89, 18.45], [-3.82, 3.8, 18.45], [-1.91, 5.7, 18.45], [-1.91, 1.89, 21.15], [-3.82, 3.8, 21.15], [-1.91, 5.71, 21.15], [-3.82, 7.62, 21.15], [-3.82, 3.81, 23.85], [-1.91, 5.71, 23.85], [-3.82, 7.62, 23.85], [-1.91, 1.9, 23.85], [-1.91, 5.72, 26.64], [-3.82, 7.63, 26.56], [-1.9, 1.9, 26.64], [-3.81, 3.8, 26.56], [-3.82, 0.01, 29.27], [-1.88, 1.88, 29.32], [-7.63, 3.83, 29.27], [-1.92, 5.73, 29.33], [-0.0, 7.61, 7.71], [-5.73, 1.88, 7.49], [-0.0, 3.79, 7.71], [-5.73, 5.69, 7.49], [-5.73, 1.88, 10.24], [-0.0, 3.79, 10.35], [-5.73, 5.7, 10.24], [-0.0, 7.6, 10.35], [-7.64, 3.79, 13.05], [-5.73, 5.7, 13.05], [-7.64, 7.6, 13.05], [-5.73, 1.88, 13.05], [-5.73, 5.7, 15.75], [-7.64, 7.61, 15.75], [-5.73, 1.88, 15.75], [-7.64, 3.79, 15.75], [-7.64, 7.61, 18.45], [-5.73, 1.89, 18.45], [-7.64, 3.8, 18.45], [-5.73, 5.7, 18.45], [-5.73, 1.89, 21.15], [-7.64, 3.8, 21.15], [-5.73, 5.71, 21.15], [-7.64, 7.62, 21.15], [-7.64, 3.81, 23.85], [-5.73, 5.71, 23.85], [-7.64, 7.62, 23.85], [-5.73, 1.9, 23.85], [-5.72, 5.71, 26.64], [-7.63, 7.62, 26.56], [-5.73, 1.91, 26.64], [-0.0, 3.81, 26.56], [-7.62, 7.62, 29.27], [-5.74, 1.92, 29.33], [-3.8, 3.81, 29.27], [-5.7, 5.7, 29.33], [-6.15, 2.21, 52.99], [-1.56, 1.44, 52.99], [-3.45, 0.32, 52.31], [-3.45, 4.15, 52.31], [-4.56, 2.26, 51.66], [-1.52, 3.03, 51.66], [-2.65, 0.36, 49.09], [-7.25, 1.14, 49.08], [-5.35, 2.25, 48.42], [-1.54, 2.25, 48.42], [-0.42, 4.14, 47.75], [-3.47, 3.36, 47.75], [-6.15, 2.23, 45.15], [-1.56, 1.45, 45.15], [-3.45, 0.34, 44.49], [-3.45, 4.15, 44.48], [-4.56, 2.26, 43.82], [-1.52, 3.04, 43.82], [-2.65, 0.36, 41.22], [-7.25, 1.13, 41.22], [-5.35, 2.25, 40.55], [-1.54, 2.25, 40.55], [-0.42, 4.14, 39.88], [-3.47, 3.36, 39.88], [-6.15, 2.23, 37.28], [-1.56, 1.45, 37.28], [-3.45, 0.34, 36.61], [-3.45, 4.15, 36.61], [-4.56, 2.26, 35.94], [-1.52, 3.04, 35.94], [-2.66, 0.33, 33.37], [-7.29, 1.13, 33.37], [-5.39, 2.22, 32.7], [-1.57, 2.23, 32.7], [-0.45, 4.11, 32.05], [-3.51, 3.34, 32.05], [-2.33, 6.03, 52.99], [-5.38, 5.26, 52.99], [-7.27, 4.14, 52.31], [-7.27, 0.33, 52.31], [-0.74, 6.07, 51.66], [-5.34, 6.85, 51.66], [-6.47, 4.17, 49.09], [-3.43, 4.95, 49.08], [-1.53, 6.06, 48.42], [-5.36, 6.06, 48.42], [-4.24, 0.32, 47.75], [-7.29, 7.18, 47.75], [-2.33, 6.04, 45.15], [-5.38, 5.26, 45.15], [-7.27, 4.15, 44.49], [-7.27, 0.34, 44.48], [-0.74, 6.08, 43.82], [-5.34, 6.85, 43.82], [-6.47, 4.17, 41.22], [-3.43, 4.95, 41.22], [-1.53, 6.06, 40.55], [-5.36, 6.06, 40.55], [-4.24, 0.32, 39.88], [-7.29, 7.18, 39.88], [-2.33, 6.04, 37.28], [-5.38, 5.26, 37.28], [-7.26, 4.15, 36.61], [-7.27, 0.34, 36.61], [-0.74, 6.08, 35.94], [-5.34, 6.86, 35.94], [-6.48, 4.14, 33.37], [-3.47, 4.95, 33.37], [-1.57, 6.04, 32.7], [-5.39, 6.04, 32.7], [-4.27, 0.29, 32.05], [-7.32, 7.16, 32.05]], "relaxed_positions_A": [[-3.82, 7.61, 7.71], [-1.91, 1.88, 7.49], [-3.82, 3.79, 7.71], [-1.91, 5.69, 7.49], [-1.91, 1.88, 10.24], [-3.82, 3.79, 10.35], [-1.91, 5.7, 10.24], [-3.82, 7.6, 10.35], [-3.82, 3.79, 13.05], [-1.91, 5.7, 13.05], [-3.82, 7.6, 13.05], [-1.91, 1.88, 13.05], [-1.91, 5.7, 15.75], [-3.82, 7.61, 15.75], [-1.91, 1.88, 15.75], [-3.82, 3.79, 15.75], [-3.82, 7.61, 18.45], [-1.91, 1.89, 18.45], [-3.82, 3.8, 18.45], [-1.91, 5.7, 18.45], [-1.91, 1.89, 21.15], [-3.82, 3.8, 21.15], [-1.91, 5.71, 21.15], [-3.82, 7.62, 21.15], [-3.82, 3.81, 23.85], [-1.91, 5.71, 23.85], [-3.82, 7.62, 23.85], [-1.91, 1.9, 23.85], [-1.91, 5.7, 26.63], [-3.83, 7.61, 26.57], [-1.9, 1.87, 26.64], [-3.81, 3.78, 26.57], [-3.82, 0.04, 29.22], [-1.89, 1.88, 29.33], [-7.64, 3.85, 29.22], [-1.93, 5.74, 29.33], [-0.0, 7.61, 7.71], [-5.73, 1.88, 7.49], [-0.0, 3.79, 7.71], [-5.73, 5.69, 7.49], [-5.73, 1.88, 10.24], [-0.0, 3.79, 10.35], [-5.73, 5.7, 10.24], [-0.0, 7.6, 10.35], [-7.64, 3.79, 13.05], [-5.73, 5.7, 13.05], [-7.64, 7.6, 13.05], [-5.73, 1.88, 13.05], [-5.73, 5.7, 15.75], [-7.64, 7.61, 15.75], [-5.73, 1.88, 15.75], [-7.64, 3.79, 15.75], [-7.64, 7.61, 18.45], [-5.73, 1.89, 18.45], [-7.64, 3.8, 18.45], [-5.73, 5.7, 18.45], [-5.73, 1.89, 21.15], [-7.64, 3.8, 21.15], [-5.73, 5.71, 21.15], [-7.64, 7.62, 21.15], [-7.64, 3.81, 23.85], [-5.73, 5.71, 23.85], [-7.64, 7.62, 23.85], [-5.73, 1.9, 23.85], [-5.72, 5.68, 26.64], [-7.63, 7.6, 26.57], [-5.73, 1.89, 26.63], [-0.01, 3.79, 26.57], [-7.62, 7.64, 29.22], [-5.75, 1.92, 29.33], [-3.8, 3.82, 29.22], [-5.71, 5.69, 29.33], [-6.16, 2.21, 52.98], [-1.57, 1.44, 52.98], [-3.45, 0.32, 52.29], [-3.45, 4.15, 52.29], [-4.56, 2.26, 51.65], [-1.52, 3.03, 51.65], [-2.65, 0.36, 49.07], [-7.25, 1.14, 49.07], [-5.36, 2.25, 48.41], [-1.54, 2.25, 48.41], [-0.42, 4.14, 47.74], [-3.47, 3.36, 47.74], [-6.15, 2.23, 45.14], [-1.56, 1.45, 45.14], [-3.45, 0.34, 44.47], [-3.45, 4.15, 44.47], [-4.56, 2.26, 43.8], [-1.52, 3.04, 43.8], [-2.65, 0.36, 41.21], [-7.25, 1.13, 41.2], [-5.36, 2.25, 40.54], [-1.54, 2.25, 40.54], [-0.42, 4.14, 39.87], [-3.47, 3.36, 39.87], [-6.15, 2.23, 37.26], [-1.56, 1.45, 37.27], [-3.45, 0.34, 36.6], [-3.45, 4.15, 36.6], [-4.56, 2.26, 35.92], [-1.52, 3.04, 35.93], [-2.66, 0.34, 33.35], [-7.28, 1.13, 33.35], [-5.39, 2.23, 32.66], [-1.56, 2.23, 32.66], [-0.44, 4.11, 32.0], [-3.5, 3.36, 32.0], [-2.34, 6.03, 52.98], [-5.39, 5.26, 52.98], [-7.27, 4.14, 52.29], [-7.27, 0.33, 52.29], [-0.74, 6.07, 51.65], [-5.34, 6.85, 51.65], [-6.47, 4.17, 49.07], [-3.43, 4.95, 49.07], [-1.54, 6.06, 48.41], [-5.36, 6.06, 48.41], [-4.24, 0.32, 47.74], [-7.29, 7.18, 47.74], [-2.33, 6.04, 45.14], [-5.38, 5.26, 45.14], [-7.27, 4.15, 44.47], [-7.27, 0.34, 44.47], [-0.74, 6.08, 43.8], [-5.34, 6.85, 43.8], [-6.47, 4.17, 41.21], [-3.43, 4.95, 41.2], [-1.54, 6.06, 40.54], [-5.36, 6.06, 40.54], [-4.24, 0.32, 39.87], [-7.29, 7.18, 39.87], [-2.33, 6.04, 37.26], [-5.38, 5.26, 37.27], [-7.27, 4.15, 36.6], [-7.27, 0.34, 36.6], [-0.74, 6.08, 35.92], [-5.34, 6.86, 35.93], [-6.48, 4.15, 33.35], [-3.46, 4.94, 33.35], [-1.57, 6.05, 32.66], [-5.38, 6.04, 32.66], [-4.26, 0.3, 32.0], [-7.32, 7.17, 32.0]], "largest_force_eV_per_A": 0.036}, "notes_on_the_results": {"warnings": ["In r²SCAN's narrower gaps the two crystals' bands overlap, so charge that passes between them may make the offsets too small."]}, "run_times": ["structure search with the learned potential PET-MAD and D3 (144 atoms): 280 s on 16 vCPUs (AMD EPYC).", "r²SCAN+rVV10 potentials and edges of a bulk crystal in our DFT code, 2 runs (4 to 12 atoms): 5 to 10 s each on 16 vCPUs (AMD EPYC).", "HSE06 band edges of a bulk crystal in our DFT code, 2 runs (4 to 12 atoms): 8 to 18 s each on 16 vCPUs (AMD EPYC).", "r²SCAN+rVV10 relaxation of a slab in our DFT code, 3 runs (72 to 144 atoms): 124 to 882 s each on 16 vCPUs (AMD EPYC, Intel Xeon).", "r²SCAN+rVV10 single point of a slab in our DFT code (144 atoms): 741 s on 60 vCPUs (AMD EPYC).", "r²SCAN+rVV10 single point of a slab in our DFT code, 2 runs (72 atoms): 41 to 171 s each on 16 vCPUs (AMD EPYC)."]}